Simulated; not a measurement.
{"series": "Adsorption of BF3 on layered materials", "what_changes": "the material", "about": "These values are gathered from the members' own records, and the series may have further members that aren't given here. A pair of members is compared in the methods that have both. The methods disagree on it if two put it in opposite orders, each by more than any stated margin, and it's otherwise too close to tell if one is within that margin. Signs are counted likewise. A percentage is null where the mean size is within the margin. Agreement between methods doesn't show that they're right.", "quantities": [{"quantity": "adsorption energy, in eV", "methods_and_checks": ["Plane-wave PAW DFT, with one adsorbate in a periodic slab's cell. A learned potential proposed the poses, r²SCAN+rVV10 relaxed the best, and the other functionals took its lowest structure, which they relaxed again on metals and left as it was elsewhere, so another form may be lower in them. Each value is for the lowest structure found in which the adsorbate stays whole, counted from the clean slab and the free adsorbate, and is negative for binding. A member that reacted in every start, or in effect in its lowest structure, is missing. Reactions weren't searched for and no barrier was calculated, so a member with no remark on a lower product may be only metastable too. Members can also differ in their cell, as each one's coverage shows, and unlike surfaces in their slab's thickness and in how fully they're ended."], "members": [{"member": "a free sheet of graphene", "note": "0.8 per nm²; no bond to the surface; its class is unchecked against measurements", "r²SCAN+rVV10": -0.27, "rev-vdW-DF2": -0.21, "RPBE-D3": -0.17}, {"member": "a free monolayer of h-BN", "note": "0.7 per nm²; no bond to the surface; its class is unchecked against measurements", "r²SCAN+rVV10": -0.28, "rev-vdW-DF2": -0.21, "RPBE-D3": -0.16, "HSE06-D3": -0.19, "ωB97M-V": -0.27}, {"member": "a free monolayer of MoS₂", "note": "0.7 per nm²; no bond to the surface; its class is unchecked against measurements", "r²SCAN+rVV10": -0.26, "rev-vdW-DF2": -0.21, "RPBE-D3": -0.19, "HSE06-D3": -0.26, "ωB97M-V": -0.26}, {"member": "a free monolayer of WS₂", "note": "0.7 per nm²; no bond to the surface; its class is unchecked against measurements", "r²SCAN+rVV10": -0.26, "rev-vdW-DF2": -0.21, "RPBE-D3": -0.2, "HSE06-D3": -0.27, "ωB97M-V": -0.26}, {"member": "a free monolayer of WSe₂", "note": "0.7 per nm²; no bond to the surface; its class is unchecked against measurements", "r²SCAN+rVV10": -0.25, "rev-vdW-DF2": -0.19, "RPBE-D3": -0.2, "HSE06-D3": -0.27, "ωB97M-V": -0.25}], "agreement": {"margin": 0.05, "all methods": {"on_each_member's_sign": {"agree": 5, "disagree": 0}, "on_each_pair's_order": {"agree": 0, "disagree": 0, "too_close_to_tell": 10}}, "rev-vdW-DF2 against r²SCAN+rVV10": {"on_each_member's_sign": {"agree": 5, "disagree": 0}, "on_each_pair's_order": {"agree": 0, "disagree": 0, "too_close_to_tell": 10}, "mean_difference": 0.058, "mean_absolute_difference_as_percent_of_the_mean_size": 22.0, "mean_absolute_difference_in_changes_between_members_as_percent_of_their_mean_size": null}, "RPBE-D3 against r²SCAN+rVV10": {"on_each_member's_sign": {"agree": 5, "disagree": 0}, "on_each_pair's_order": {"agree": 0, "disagree": 0, "too_close_to_tell": 10}, "mean_difference": 0.08, "mean_absolute_difference_as_percent_of_the_mean_size": 30.3, "mean_absolute_difference_in_changes_between_members_as_percent_of_their_mean_size": null}, "HSE06-D3 against r²SCAN+rVV10": {"on_each_member's_sign": {"agree": 4, "disagree": 0}, "on_each_pair's_order": {"agree": 0, "disagree": 0, "too_close_to_tell": 6}, "mean_difference": 0.015, "mean_absolute_difference_as_percent_of_the_mean_size": 11.4, "mean_absolute_difference_in_changes_between_members_as_percent_of_their_mean_size": null}, "ωB97M-V against r²SCAN+rVV10": {"on_each_member's_sign": {"agree": 4, "disagree": 0}, "on_each_pair's_order": {"agree": 0, "disagree": 0, "too_close_to_tell": 6}, "mean_difference": 0.0025, "mean_absolute_difference_as_percent_of_the_mean_size": 1.0, "mean_absolute_difference_in_changes_between_members_as_percent_of_their_mean_size": null}}}]}